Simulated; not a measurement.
{"formula": "Fr2CaBr4", "space_group": "I4/mmm", "property": "orbital make-up of the electronic states", "method": {"name": "r²SCAN+rVV10, with Löwdin's projections of the states", "program": "our DFT code", "known_error": "In our tests on 61 crystals, our DFT code and VASP agreed within 0.05 eV on a centre and 1 point on a share nine times in ten, but another choice of orbitals often changes a share by 10 to 60% of itself, and typically moves a centre by 0.1 eV, or by 0.3 for an early metal's d and 0.7 for a metal's p."}, "notes": ["Our DFT code projects the states on free atoms' orbitals, made orthogonal by Löwdin's method, and our own script averages over energy, so counts and shares are approximate.", "A shell's centre is the mean energy of the middle 80% of its filled states, over all its element's atoms, and its marks are the means around their 10% and 90% points. Its count includes its share of the bonds, so a formally empty shell has one too.", "Energies are from the valence-band top, and states are counted down to −17 eV. A shell may have gaps between its marks, so its centre is a mean and needn't be a level. Weight in a distant band can pull a mark far out, and the centre too.", "The shares of the highest filled and the lowest empty state are means over any states that are degenerate with them. Those within 0.3 eV can differ, since a flatter band nearby can outweigh that state.", "The empty d shell of Ca is projected on for the shares, and not for the counts.", "The d shell of Ca is wide enough to take in part of the neighbours' states, so its weight in the filled states can be too high.", "These states are calculated without spin–orbit coupling, which would split Br 4p.", "The remaining notes are on the crystal's structure and ground state.", "Nearly all the compounds of Fr from which the hull is built are copies of like elements' compounds, so a missing competing phase is likelier than usual.", "The gap of a halide in r²SCAN+rVV10 is typically 25 to 35% too narrow, by our tests.", "With spin–orbit coupling a gap in r²SCAN+rVV10 is usually too narrow, so it needn't be nearer the real one than the gap without."], "caution": "Some of these results are doubtful; see the notes after them.", "values": {"filled_shells": {"Br 4p": {"electrons_per_atom": 5.8, "centre_eV": -0.81, "lower_mark_eV": -1.9, "upper_mark_eV": -0.1}}, "shares_within_0.3_eV_of_the_valence_band_top_percent": {"Br 4p": 98, "the rest": 2}, "shares_within_0.3_eV_of_the_conduction_band_bottom_percent": {"Br 4p": 2, "Ca 3d": 1, "the rest": 97}, "shares_of_the_highest_filled_state_percent": {"Br 4p": 99, "the rest": 1}, "shares_of_the_lowest_empty_state_percent": {"Ca 3d": 1, "the rest": 99}}, "structure": {"cell": {"a": 5.635, "c": 18.223}, "sites": [["Fr", "4e", 0, 0, 0.3574], ["Ca", "2a", 0, 0, 0], ["Br", "4c", 0, 0.5, 0], ["Br", "4e", 0, 0, 0.158]], "relaxed_in": "r²SCAN+rVV10", "starting_structure": "a guess, made by putting other elements into another crystal's structure, with its cell estimated from like compounds, by learned potentials and a fit to DFT's volumes"}, "ground_state": {"method": "r²SCAN+rVV10", "program": "our DFT code", "energy_above_hull_meV_per_atom": 9, "magnetic_order": "none"}, "notes_on_the_results": {"notes": ["The rest of the states lies in shells that aren't named, such as most elements' outer s, or in no orbital, as between the atoms. At the conduction-band bottom it is so large that the named shells are a poor description. Most metals' empty p shells aren't projected on, so their neighbours' counts and shares take in part of that weight."]}, "run_times": {"this_property": ["Our DFT code, r²SCAN+rVV10 single point with density of states, 2 runs (7 atoms, 5×5×5 k-mesh, 11×11×11 k-mesh for the density of states): 20 to 28 s each on 16 vCPUs (Intel Xeon).", "Of these, the runs added for the analysis of the shells (methods run: r²SCAN+rVV10) used 5.3 vCPU-minutes.", "Of these, the runs added for the analysis of the band edges (methods run: r²SCAN+rVV10) used 7.5 vCPU-minutes.", "A calculation may also rest on runs that weren't added for it."]}}